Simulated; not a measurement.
{"material": "P6₂22 NbSi₂(10-10) on Pm-3m SrTiO₃(110)", "family": "metals on semiconductors and insulators", "design": {"substrate": "SrTiO3", "film": "NbSi2", "fit": 1}, "method": "One abrupt interface between two stoichiometric slabs in vacuum, at 0 K, with the film strained to the substrate. Indices are on the axes of each space group's standard setting. Each crystal was relaxed beforehand in r²SCAN+rVV10 in VASP. The learned potential PET-MAD ranked its faces and endings, and with D3 chose the arrangement, and but for magnetic metals and some other magnets set the film's thinning and inner displacements and each slab's far face, which DFT holds as they are. r²SCAN+rVV10 in our DFT code (PAW, 480 eV, dipole correction) relaxed up to 6 Å on each side of the interface, and the same atoms of each slab alone, for up to three pairs of endings. The values are those of the pair with the highest work of separation less the cost of its two cuts, which is the potential's less what the bare slabs gain in DFT. Band edges are those of the unstrained bulk crystals in HSE06, plus any spin–orbit shift from r²SCAN in VASP, lined up by the atoms' potentials in each slab's middle, and followed to the interface along any field there.", "check_against_measurements": {"summary": "The barriers were compared with published measurements on 249 pairs, whatever face was measured and with a pair's two barriers related by its measured gap, and were 0.45 eV off for electrons and 0.53 for holes (root mean square), with the largest misses on wide gaps. Their differences between two substrates under one metal beat predicting none, though for electrons only narrowly without the gaps of over 5 eV, but those between two metals on one substrate didn't: they were 0.44 eV off against 0.38, though 70% of those measured at 0.2 eV or more had the right sign. The works were compared with those of 62 pairs, mostly from liquid drops on ceramics or glass and then raised by 28% (the median by which the solid metals' calculated surface energies exceed their liquids' measured surface tensions), and were 0.76 J/m² too high on average, most of all on nitrides, SiC and diamond, and their differences were worse than predicting none (1.04 against 0.54 J/m²). The dipole is unchecked. Where two metals' barriers were calculated to differ by 0.65 eV or more, the measured difference was typically a third of that, so a ranking of metals is the calculation's, and may not hold in real contacts. The 25 electron barriers that were calculated at 0.6 eV or less, with 1.5 eV or more for holes, were 0.5 eV too low on average. About a fifth of the library was added after this comparison: most of its magnets, ordered alloys and semimetals, every crystal of over 24 atoms, and those with Pr, Nd or a noble gas. Eleven electron barriers with those metals, seven of them Cr's, were then 0.77 eV off, or 0.43 without Cr on BN, which was 2.2 eV too low. Three more were stopped unfinished.", "properties": {"electron barrier": {"bar": "missed, with an error in a change of substrate of 0.63 eV, against a bar of 0.40 and 1.31 for predicting no change", "least_change_taken_as_resolved": "0.65 eV"}, "hole barrier": {"bar": "missed, with an error in a change of substrate of 0.80 eV, against a bar of 0.40 and 1.71 for predicting no change", "least_change_taken_as_resolved": "0.8 eV"}}, "failed": {"a barrier's change between two metals on one substrate": "an error of 0.44 eV, against a bar of 0.40 and 0.38 for predicting no change", "work of separation": "an error in a change of 1.04 J/m², against a bar of 0.45 and 0.54 for predicting no change"}}, "known_limit": "Against measurements of liquid metals on crystals with a gap, this method's works of separation did worse than predicting no change. They are those of ideal, clean faces, and can be many times the measured ones, above all on diamond, SiC and nitrides.", "warnings": ["Nothing tests how far the two crystals would react in time, or whether this interface could be grown. Other faces, endings or oxygen contents can give very different values."], "caution": "Some of these results are doubtful; see the notes after them.", "substrate": {"formula": "SrTiO3", "space_group": "Pm-3m", "lattice_lengths_A": [3.902, 3.902, 3.902], "face": "(110)", "cells_in_the_ending": 1, "outer_planes_before_relaxing": "O, SrTiO at 1.4 Å, O₂ at 2.8 Å (the cut goes through a plane of O₂, and leaves it partly filled, with O)", "on_the_relaxed_bare_face": "each element's outermost atom lies at a depth of 0.0 Å for O, 1.0 Å for Ti and 1.0 Å for Sr", "hse06_gap_eV": 3.34, "r2scan_rvv10_gap_without_spin_orbit_coupling_eV": 2.27, "spin_orbit_coupling_included": true, "bare_ionisation_energy_eV": 7.16, "bare_electron_affinity_eV": 3.83}, "film": {"formula": "NbSi2", "space_group": "P6_222", "lattice_lengths_A": [4.785, 4.785, 6.576], "face": "(10-10)", "cells_in_the_ending": 1, "outer_planes_before_relaxing": "Nb, Si₂ at 0.7 Å, Si at 1.3 Å, Nb₂ at 2.1 Å", "on_the_relaxed_bare_face": "each element's outermost atom lies at a depth of 0.0 Å for Nb and 0.5 Å for Si", "note": "The lattice lengths are the unstrained crystal's, and the bare levels the strained film's.", "bare_work_function_eV": 3.62}, "fit": "2 cells of NbSi₂(10-10) on 3 of SrTiO₃(110), with [0001] along [1-11], in 64.6 Å² and 159 atoms; the film is strained by +2.8% and −0.1% in the plane and −0.4% along its normal", "values": {"electron_barrier_eV": 0.11, "hole_barrier_eV": 3.23, "work_of_separation_J_per_m2": 1.76, "shortest_distance_across_A": 1.7, "interface_dipole_eV": -0.32}, "standard_errors": {"electron_barrier_eV": 0.2, "hole_barrier_eV": 0.2, "interface_dipole_eV": 0.2}, "definitions": {"electron_barrier_eV": "The substrate's conduction edge less the Fermi level.", "hole_barrier_eV": "The Fermi level less the substrate's valence edge.", "work_of_separation_J_per_m2": "The energy to part the interface into two relaxed slabs, with the film still strained.", "shortest_distance_across_A": "The shortest distance between an atom of the substrate and one of the film.", "interface_dipole_eV": "How far joining raises the film's levels against the substrate's, from where a common vacuum level puts them.", "standard_errors": "Rough allowances for tied endings, a field in a slab, charge in r²SCAN's bands or a semimetal's gap on the k-mesh. They aren't statistical, and leave out the method's own error."}, "search": ["the learned potential PET-MAD, with D3's dispersion, relaxed 48 placings of 3 pairs of endings, and has a work of separation of 2.07 J/m² for this one", "SrTiO₃ ends, before relaxing and in one cell of its face, in O, SrTiO at 1.4 Å, O₂ at 2.8 Å (the cut goes through a plane of O₂, and leaves it partly filled, with O)", "NbSi₂ ends, before relaxing and in one cell of its face, in Nb, Si₂ at 0.7 Å, Si at 1.3 Å, Nb₂ at 2.1 Å", "NbSi₂ is chiral, and the search may have laid it in either hand"], "other_endings": ["in the same DFT with NbSi₂ ending in Si₂, Si at 0.7 Å, Nb₂ at 1.4 Å, Si at 2.2 Å, which ranks 0.09 J/m² behind: electron barrier 0.14 eV, hole barrier 3.19 eV, dipole +0.43 eV and work of separation 1.67 J/m², with a bare work function of 4.40 eV for NbSi₂ and Si–O nearest across (its joined cell's furthest atom, of O, moved 0.42 Å; less sure, for charge in r²SCAN's own bands)", "in the same DFT with NbSi₂ ending in Si₂, Nb at 0.7 Å, Si₂ at 1.3 Å, Si at 2.0 Å, which ranks 0.50 J/m² behind: electron barrier 0.14 eV, hole barrier 3.19 eV, dipole +0.70 eV and work of separation 1.53 J/m², with a bare work function of 4.67 eV for NbSi₂ and Si–O nearest across (its joined cell's furthest atom, of O, moved 0.89 Å; less sure, for charge in r²SCAN's own bands, a rearranged bare slab and the start of a reaction or of mixing)"], "bonding": "shortest distance across 1.70 Å (Si–O, the film's atom first); contacts within 1.17 times their covalent radii and 0.7 Å of both atoms' shortest: Si–O 3.1 per nm² at 1.70–1.74 Å, Nb–O 4.6 per nm² at 1.96–2.35 Å, Si–Ti 3.1 per nm² at 3.07–3.14 Å, Si–Sr 1.5 per nm² at 3.41 Å, Nb–Sr 1.5 per nm² at 4.20 Å", "structure": {"cell_A": [[3.902, 5.518, 0.0], [-7.804, 5.518, 0.0], [0.0, 0.0, 44.8]], "symbols": "O Sr Ti O O O Sr Ti O O O Sr Ti O O O Sr Ti O O O Sr Ti O O O Sr Ti O O O Sr Ti O O O Sr Ti O O O Sr Ti O O O Sr Ti O O O Sr Ti O O O Sr Ti O O O Sr Ti O O O Sr Ti O O O Sr Ti O O O Sr Ti O O O Sr Ti O O O Sr Ti O O O Sr Ti O O O Sr Ti O O O Sr Ti O O Si Si Si Nb Nb Si Si Si Nb Si Si Si Nb Nb Si Si Si Nb Si Si Si Nb Nb Si Si Si Nb Si Si Si Nb Nb Si Si Si Nb Si Si Si Nb Nb Si Si Si Nb Si Si Si Nb Nb Si Si Si Nb", "substrate_atoms": 105, "positions_from_the_learned_potential_A": [[-5.85, 4.44, 6.82], [-3.9, 5.59, 7.9], [-1.95, 8.55, 7.85], [-3.9, 8.12, 7.72], [-1.95, 6.72, 9.14], [-1.95, 9.48, 9.4], [-3.9, 8.31, 10.67], [-1.95, 5.58, 10.62], [-3.9, 5.5, 10.63], [-5.85, 4.14, 12.02], [-1.95, 6.9, 12.02], [-3.9, 5.52, 13.4], [-1.95, 8.28, 13.4], [-3.9, 8.28, 13.4], [-1.95, 6.9, 14.78], [-5.85, 4.14, 14.78], [-3.9, 8.28, 16.15], [-1.95, 5.52, 16.15], [-3.9, 5.52, 16.15], [-5.85, 4.14, 17.53], [-1.95, 6.9, 17.53], [-3.9, 5.52, 18.91], [-1.95, 8.28, 18.91], [-3.9, 8.28, 18.91], [-1.97, 6.93, 20.38], [-5.86, 4.17, 20.32], [-3.91, 8.28, 21.63], [-2.0, 5.49, 21.62], [-3.91, 5.47, 21.69], [-1.97, 9.55, 23.04], [-2.09, 6.74, 23.25], [-3.92, 5.48, 24.53], [-1.84, 8.26, 24.31], [-3.87, 8.33, 24.73], [-5.67, 4.05, 25.79], [1.95, 4.44, 6.82], [0.0, 0.07, 7.9], [1.95, 3.03, 7.85], [0.0, 2.6, 7.72], [-5.85, 6.72, 9.14], [1.95, 3.96, 9.4], [0.0, 2.79, 10.67], [-5.85, 5.58, 10.62], [-3.9, 11.02, 10.63], [1.95, 4.14, 12.02], [-5.85, 6.9, 12.02], [0.0, 0.0, 13.4], [1.95, 2.76, 13.4], [0.0, 2.76, 13.4], [-5.85, 6.9, 14.78], [1.95, 4.14, 14.78], [0.0, 2.76, 16.15], [-5.85, 5.52, 16.15], [0.0, 0.0, 16.15], [1.95, 4.14, 17.53], [-5.85, 6.9, 17.53], [0.0, 0.0, 18.91], [1.95, 2.76, 18.91], [0.0, 2.76, 18.91], [-5.84, 6.96, 20.41], [1.97, 4.19, 20.27], [0.01, 2.75, 21.62], [-5.85, 5.54, 21.7], [0.02, 0.03, 21.74], [2.01, 3.96, 22.94], [-5.76, 6.75, 23.33], [-3.9, 11.03, 24.52], [1.88, 2.83, 24.44], [0.01, 2.65, 24.38], [1.68, 4.5, 25.5], [-1.95, 4.44, 6.82], [0.0, 5.59, 7.9], [-1.95, 3.03, 7.85], [0.0, 8.12, 7.72], [1.95, 6.72, 9.14], [-1.95, 3.96, 9.4], [-3.9, 2.79, 10.67], [1.95, 5.58, 10.62], [0.0, 5.5, 10.63], [-1.95, 4.14, 12.02], [-1.95, 1.38, 12.02], [0.0, 5.52, 13.4], [-1.95, 2.76, 13.4], [-3.9, 2.76, 13.4], [-1.95, 1.38, 14.78], [-1.95, 4.14, 14.78], [-3.9, 2.76, 16.15], [1.95, 5.52, 16.15], [0.0, 5.52, 16.15], [-1.95, 4.14, 17.53], [-1.95, 1.38, 17.53], [0.0, 5.52, 18.91], [-1.95, 2.76, 18.91], [-3.9, 2.76, 18.91], [-1.94, 1.44, 20.39], [-1.97, 4.18, 20.27], [-3.88, 2.76, 21.58], [1.98, 5.51, 21.67], [-0.01, 5.52, 21.68], [-1.96, 3.97, 22.97], [1.97, 6.69, 23.26], [-0.14, 5.44, 24.12], [-1.94, 2.73, 24.38], [0.01, 8.07, 24.4], [-1.94, 4.29, 25.62], [-1.77, 4.76, 37.98], [-1.16, 1.0, 37.98], [0.48, 5.64, 37.6], [0.13, 3.13, 36.92], [-3.06, 2.63, 36.92], [2.44, 4.25, 36.29], [-1.06, 1.27, 35.48], [-1.86, 4.49, 35.48], [0.49, 5.63, 34.86], [0.22, 3.09, 34.22], [-3.15, 2.66, 34.23], [-1.46, 7.01, 33.61], [-1.79, 4.48, 32.84], [-1.14, 1.26, 32.84], [0.49, 5.63, 32.1], [-3.03, 2.61, 31.43], [0.11, 3.13, 31.45], [2.44, 4.23, 30.84], [-1.76, 4.46, 30.13], [-1.19, 1.29, 30.11], [0.5, 5.64, 29.59], [0.16, 3.13, 28.79], [-3.1, 2.66, 28.76], [2.52, 3.93, 28.21], [-1.13, 1.63, 27.25], [-1.64, 4.49, 27.28], [0.96, 5.51, 26.98], [-5.67, 7.52, 37.98], [-5.06, 3.76, 37.98], [-3.42, 8.39, 37.6], [-3.77, 5.89, 36.92], [-6.97, 5.39, 36.92], [-1.46, 7.01, 36.29], [-4.97, 4.02, 35.48], [-5.76, 7.25, 35.48], [-3.41, 8.39, 34.86], [-3.68, 5.85, 34.22], [-7.05, 5.42, 34.23], [2.44, 4.25, 33.61], [-5.69, 7.24, 32.84], [-5.04, 4.02, 32.84], [-3.4, 8.39, 32.1], [-6.95, 5.38, 31.42], [-3.78, 5.9, 31.41], [-1.46, 7.01, 30.78], [-5.64, 7.19, 30.1], [-5.07, 4.08, 30.15], [-3.38, 8.37, 29.55], [-3.72, 5.89, 28.67], [-7.04, 5.4, 28.72], [-1.38, 6.96, 27.73], [-5.16, 4.02, 27.46], [-5.75, 7.16, 27.25], [-3.44, 8.31, 26.79]], "relaxed_positions_A": [[-5.85, 4.44, 6.82], [-3.9, 5.59, 7.9], [-1.95, 8.55, 7.85], [-3.9, 8.12, 7.72], [-1.95, 6.72, 9.14], [-1.95, 9.48, 9.4], [-3.9, 8.31, 10.67], [-1.95, 5.58, 10.62], [-3.9, 5.5, 10.63], [-5.85, 4.14, 12.02], [-1.95, 6.9, 12.02], [-3.9, 5.52, 13.4], [-1.95, 8.28, 13.4], [-3.9, 8.28, 13.4], [-1.95, 6.9, 14.78], [-5.85, 4.14, 14.78], [-3.9, 8.28, 16.15], [-1.95, 5.52, 16.15], [-3.9, 5.52, 16.15], [-5.85, 4.14, 17.53], [-1.95, 6.9, 17.53], [-3.9, 5.52, 18.91], [-1.95, 8.28, 18.91], [-3.9, 8.28, 18.91], [-1.97, 6.95, 20.39], [-5.87, 4.18, 20.31], [-3.91, 8.28, 21.62], [-1.99, 5.49, 21.62], [-3.91, 5.47, 21.7], [-2.01, 9.54, 23.04], [-2.07, 6.73, 23.27], [-3.9, 5.45, 24.5], [-1.84, 8.27, 24.32], [-3.86, 8.29, 24.77], [-5.68, 4.06, 25.8], [1.95, 4.44, 6.82], [0.0, 0.07, 7.9], [1.95, 3.03, 7.85], [0.0, 2.6, 7.72], [-5.85, 6.72, 9.14], [1.95, 3.96, 9.4], [0.0, 2.79, 10.67], [-5.85, 5.58, 10.62], [-3.9, 11.02, 10.63], [1.95, 4.14, 12.02], [-5.85, 6.9, 12.02], [0.0, 0.0, 13.4], [1.95, 2.76, 13.4], [0.0, 2.76, 13.4], [-5.85, 6.9, 14.78], [1.95, 4.14, 14.78], [0.0, 2.76, 16.15], [-5.85, 5.52, 16.15], [0.0, 0.0, 16.15], [1.95, 4.14, 17.53], [-5.85, 6.9, 17.53], [0.0, 0.0, 18.91], [1.95, 2.76, 18.91], [0.0, 2.76, 18.91], [-5.84, 6.97, 20.41], [1.97, 4.2, 20.27], [0.02, 2.75, 21.62], [-5.85, 5.53, 21.69], [0.02, 0.06, 21.74], [2.03, 3.96, 22.95], [-5.74, 6.75, 23.34], [-3.91, 11.04, 24.5], [1.89, 2.82, 24.44], [0.02, 2.65, 24.35], [1.72, 4.48, 25.52], [-1.95, 4.44, 6.82], [0.0, 5.59, 7.9], [-1.95, 3.03, 7.85], [0.0, 8.12, 7.72], [1.95, 6.72, 9.14], [-1.95, 3.96, 9.4], [-3.9, 2.79, 10.67], [1.95, 5.58, 10.62], [0.0, 5.5, 10.63], [-1.95, 4.14, 12.02], [-1.95, 1.38, 12.02], [0.0, 5.52, 13.4], [-1.95, 2.76, 13.4], [-3.9, 2.76, 13.4], [-1.95, 1.38, 14.78], [-1.95, 4.14, 14.78], [-3.9, 2.76, 16.15], [1.95, 5.52, 16.15], [0.0, 5.52, 16.15], [-1.95, 4.14, 17.53], [-1.95, 1.38, 17.53], [0.0, 5.52, 18.91], [-1.95, 2.76, 18.91], [-3.9, 2.76, 18.91], [-1.94, 1.45, 20.4], [-1.96, 4.19, 20.26], [-3.88, 2.76, 21.58], [1.99, 5.51, 21.66], [-0.01, 5.53, 21.68], [-1.93, 3.98, 22.97], [1.96, 6.7, 23.27], [-0.11, 5.44, 24.11], [-1.93, 2.74, 24.38], [0.02, 8.14, 24.33], [-1.92, 4.29, 25.64], [-1.8, 4.75, 38.03], [-1.19, 0.99, 38.03], [0.45, 5.63, 37.65], [0.1, 3.12, 36.97], [-3.09, 2.62, 36.97], [2.41, 4.24, 36.34], [-1.1, 1.26, 35.53], [-1.89, 4.48, 35.53], [0.46, 5.62, 34.91], [0.19, 3.08, 34.27], [-3.18, 2.65, 34.28], [-1.49, 7.0, 33.66], [-1.82, 4.47, 32.89], [-1.17, 1.25, 32.89], [0.46, 5.63, 32.18], [-3.08, 2.62, 31.46], [0.08, 3.12, 31.48], [2.42, 4.23, 30.88], [-1.78, 4.45, 30.15], [-1.23, 1.28, 30.14], [0.47, 5.65, 29.65], [0.12, 3.13, 28.83], [-3.14, 2.65, 28.77], [2.49, 3.9, 28.26], [-1.19, 1.66, 27.24], [-1.61, 4.46, 27.3], [0.94, 5.5, 27.0], [-5.7, 7.51, 38.03], [-5.1, 3.75, 38.03], [-3.45, 8.38, 37.65], [-3.8, 5.88, 36.97], [-7.0, 5.38, 36.97], [-1.5, 7.0, 36.34], [-5.0, 4.01, 35.53], [-5.8, 7.24, 35.53], [-3.45, 8.38, 34.91], [-3.71, 5.84, 34.27], [-7.08, 5.41, 34.28], [2.41, 4.24, 33.66], [-5.72, 7.23, 32.89], [-5.07, 4.01, 32.89], [-3.44, 8.37, 32.17], [-6.99, 5.38, 31.46], [-3.81, 5.88, 31.45], [-1.48, 7.0, 30.83], [-5.69, 7.19, 30.13], [-5.12, 4.05, 30.16], [-3.42, 8.34, 29.61], [-3.75, 5.86, 28.67], [-7.1, 5.38, 28.74], [-1.4, 6.93, 27.71], [-5.22, 4.05, 27.47], [-5.75, 7.11, 27.25], [-3.48, 8.3, 26.81]], "largest_force_eV_per_A": 0.048}, "notes_on_the_results": {"warnings": ["SrTiO₃'s bare levels, and so the dipole, are those of its partly filled plane, and may be far from a real surface's. So may the line-up, where the crystals hardly bond.", "The Fermi level has reached r²SCAN's own conduction band, whose carriers hold it back, so the barriers are less sure. The edges are read just behind the relaxed atoms."]}, "run_times": ["structure search with the learned potential PET-MAD and D3 (159 atoms): 462 s on 16 vCPUs (Intel Xeon).", "r²SCAN+rVV10 potentials and edges of a bulk crystal in our DFT code (5 atoms): 4 s on 16 vCPUs (AMD EPYC).", "HSE06 band edges of a bulk crystal in our DFT code (5 atoms): 5 s on 16 vCPUs (Intel Xeon).", "r²SCAN+rVV10 relaxation of a slab in our DFT code, 7 runs (54 to 159 atoms): 51 to 786 s each on 16 vCPUs (AMD EPYC, Intel Xeon).", "r²SCAN+rVV10 single point of a slab in our DFT code, 7 runs (54 to 159 atoms): 41 to 699 s each on 16 vCPUs (AMD EPYC, Intel Xeon)."]}